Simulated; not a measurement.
{"material": "I4/mcm Hf₂Si(001) on Fm-3m BaSe(100)", "family": "metals on semiconductors and insulators", "design": {"substrate": "BaSe", "film": "Hf2Si", "fit": 1}, "method": "One abrupt interface between two stoichiometric slabs in vacuum, at 0 K, with the film strained to the substrate. Indices are on the axes of each space group's standard setting. Each crystal was relaxed beforehand in r²SCAN+rVV10 in VASP. The learned potential PET-MAD ranked its faces and endings, and with D3 chose the arrangement, and but for magnetic metals and some other magnets set the film's thinning and inner displacements and each slab's far face, which DFT holds as they are. r²SCAN+rVV10 in our DFT code (PAW, 480 eV, dipole correction) relaxed up to 6 Å on each side of the interface, and the same atoms of each slab alone, for up to three pairs of endings. The values are those of the pair with the highest work of separation less the cost of its two cuts, which is the potential's less what the bare slabs gain in DFT. Band edges are those of the unstrained bulk crystals in HSE06, plus any spin–orbit shift from r²SCAN in VASP, lined up by the atoms' potentials in each slab's middle, and followed to the interface along any field there.", "check_against_measurements": {"summary": "The barriers were compared with published measurements on 249 pairs, whatever face was measured and with a pair's two barriers related by its measured gap, and were 0.45 eV off for electrons and 0.53 for holes (root mean square), with the largest misses on wide gaps. Their differences between two substrates under one metal beat predicting none, though for electrons only narrowly without the gaps of over 5 eV, but those between two metals on one substrate didn't: they were 0.44 eV off against 0.38, though 70% of those measured at 0.2 eV or more had the right sign. The works were compared with those of 62 pairs, mostly from liquid drops on ceramics or glass and then raised by 28% (the median by which the solid metals' calculated surface energies exceed their liquids' measured surface tensions), and were 0.76 J/m² too high on average, most of all on nitrides, SiC and diamond, and their differences were worse than predicting none (1.04 against 0.54 J/m²). The dipole is unchecked. Where two metals' barriers were calculated to differ by 0.65 eV or more, the measured difference was typically a third of that, so a ranking of metals is the calculation's, and may not hold in real contacts. The 25 electron barriers that were calculated at 0.6 eV or less, with 1.5 eV or more for holes, were 0.5 eV too low on average. About a fifth of the library was added after this comparison: most of its magnets, ordered alloys and semimetals, every crystal of over 24 atoms, and those with Pr, Nd or a noble gas. Eleven electron barriers with those metals, seven of them Cr's, were then 0.77 eV off, or 0.43 without Cr on BN, which was 2.2 eV too low. Three more were stopped unfinished.", "properties": {"electron barrier": {"bar": "missed, with an error in a change of substrate of 0.63 eV, against a bar of 0.40 and 1.31 for predicting no change", "least_change_taken_as_resolved": "0.65 eV"}, "hole barrier": {"bar": "missed, with an error in a change of substrate of 0.80 eV, against a bar of 0.40 and 1.71 for predicting no change", "least_change_taken_as_resolved": "0.8 eV"}}, "failed": {"a barrier's change between two metals on one substrate": "an error of 0.44 eV, against a bar of 0.40 and 0.38 for predicting no change", "work of separation": "an error in a change of 1.04 J/m², against a bar of 0.45 and 0.54 for predicting no change"}}, "known_limit": "Against measurements of liquid metals on crystals with a gap, this method's works of separation did worse than predicting no change. They are those of ideal, clean faces, and can be many times the measured ones, above all on diamond, SiC and nitrides. Our DFT code often warns that a k-mesh, which is shifted off Γ, lacks the crystal's symmetry. For 107 bulk crystals with that warning, the HSE06 gaps were within 0.1 eV of VASP's. Its effect on the slabs is untested.", "warnings": ["Nothing tests how far the two crystals would react in time, or whether this interface could be grown. Other faces, endings or oxygen contents can give very different values."], "caution": "Some of these results are doubtful; see the notes after them.", "substrate": {"formula": "BaSe", "space_group": "Fm-3m", "lattice_lengths_A": [6.609, 6.609, 6.609], "face": "(100)", "cells_in_the_ending": 1, "outer_planes_before_relaxing": "BaSe, BaSe at 3.3 Å", "on_the_relaxed_bare_face": "each element's outermost atom lies at a depth of 0.0 Å for Se and 0.0 Å for Ba", "hse06_gap_eV": 2.67, "r2scan_rvv10_gap_without_spin_orbit_coupling_eV": 2.31, "spin_orbit_coupling_included": true, "bare_ionisation_energy_eV": 4.77, "bare_electron_affinity_eV": 2.1}, "film": {"formula": "Hf2Si", "space_group": "I4/mcm", "lattice_lengths_A": [6.538, 6.538, 5.157], "face": "(001)", "cells_in_the_ending": 1, "outer_planes_before_relaxing": "Hf₄, Si₂ at 1.3 Å, Hf₄ at 2.6 Å", "on_the_relaxed_bare_face": "each element's outermost atom lies at a depth of 0.0 Å for Hf and 1.1 Å for Si", "note": "The lattice lengths are the unstrained crystal's, and the bare levels the strained film's.", "bare_work_function_eV": 4.3}, "fit": "1 cell of Hf₂Si(001) on 2 of BaSe(100), with [010] along [001], in 43.7 Å² and 54 atoms; the film is strained by +1.1% and +1.1% in the plane and −0.4% along its normal", "values": {"electron_barrier_eV": 0.08, "hole_barrier_eV": 2.59, "work_of_separation_J_per_m2": 1.25, "shortest_distance_across_A": 2.78, "interface_dipole_eV": 2.13}, "standard_errors": {"electron_barrier_eV": 0.2, "hole_barrier_eV": 0.2, "interface_dipole_eV": 0.2}, "definitions": {"electron_barrier_eV": "The substrate's conduction edge less the Fermi level.", "hole_barrier_eV": "The Fermi level less the substrate's valence edge.", "work_of_separation_J_per_m2": "The energy to part the interface into two relaxed slabs, with the film still strained.", "shortest_distance_across_A": "The shortest distance between an atom of the substrate and one of the film.", "interface_dipole_eV": "How far joining raises the film's levels against the substrate's, from where a common vacuum level puts them.", "standard_errors": "Rough allowances for tied endings, a field in a slab, charge in r²SCAN's bands or a semimetal's gap on the k-mesh. They aren't statistical, and leave out the method's own error."}, "search": ["the learned potential PET-MAD, with D3's dispersion, relaxed 30 placings of 3 pairs of endings, and has a work of separation of 1.29 J/m² for this one", "BaSe ends, before relaxing and in one cell of its face, in BaSe, BaSe at 3.3 Å", "Hf₂Si ends, before relaxing and in one cell of its face, in Hf₄, Si₂ at 1.3 Å, Hf₄ at 2.6 Å"], "other_endings": ["in the same DFT with Hf₂Si ending in Si, Hf₄ at 1.3 Å, Si₂ at 2.6 Å (the cut goes through a plane of Si₂, and leaves it partly filled, with Si), which ranks 0.43 J/m² behind: electron barrier −0.06 eV, hole barrier 2.73 eV, dipole +2.36 eV and work of separation 0.79 J/m², with a bare work function of 4.40 eV for Hf₂Si and Si–Se nearest across (its joined cell's furthest atom, of Se, moved 1.58 Å; less sure, for charge in r²SCAN's own bands, a negative barrier and a rearranged joined cell)", "in the same DFT with Hf₂Si ending in Si₂, Hf₄ at 1.3 Å, Si₂ at 2.6 Å, which ranks 0.49 J/m² behind: electron barrier 0.81 eV, hole barrier 1.85 eV, dipole +1.92 eV and work of separation 0.78 J/m², with a bare work function of 4.83 eV for Hf₂Si and Si–Se nearest across (its joined cell's furthest atom, of Se, moved 0.17 Å)"], "bonding": "shortest distance across 2.78 Å (Hf–Se, the film's atom first); contacts within 1.17 times their covalent radii and 0.7 Å of both atoms' shortest: Hf–Se 9.2 per nm² at 2.78–2.91 Å, Hf–Ba 4.6 per nm² at 3.36 Å", "structure": {"cell_A": [[4.673, 4.673, 0.0], [-4.673, 4.673, 0.0], [0.0, 0.0, 44.8]], "symbols": "Ba Se Ba Se Ba Se Ba Se Ba Se Ba Se Ba Se Ba Se Ba Se Ba Se Ba Se Ba Se Si Si Hf Hf Hf Hf Si Si Hf Hf Hf Hf Si Si Hf Hf Hf Hf Si Si Hf Hf Hf Hf Si Si Hf Hf Hf Hf", "substrate_atoms": 24, "positions_from_the_learned_potential_A": [[2.34, 2.34, 7.07], [0.0, 0.01, 7.05], [0.0, 0.01, 10.3], [2.34, 2.34, 10.31], [2.34, 2.34, 13.62], [0.0, 0.0, 13.62], [0.0, 0.0, 16.93], [-2.34, 7.01, 16.93], [-2.33, 7.0, 20.2], [-0.0, 0.01, 20.28], [4.57, 4.7, 23.5], [-2.29, 6.99, 23.45], [-2.33, 2.34, 7.07], [0.0, 4.68, 7.05], [0.0, 4.68, 10.3], [-2.34, 2.34, 10.31], [2.34, 7.01, 13.62], [-0.0, 4.67, 13.62], [-0.0, 4.67, 16.93], [-2.34, 2.34, 16.93], [2.32, 7.0, 20.13], [0.0, 4.65, 20.27], [-0.1, 4.6, 23.49], [2.33, 7.0, 24.36], [-1.18, 4.67, 37.75], [3.5, 4.66, 37.75], [-0.41, 2.33, 36.62], [-1.95, 7.0, 36.63], [1.16, 5.43, 36.63], [-3.52, 3.89, 36.62], [3.5, 4.66, 35.32], [-1.18, 4.66, 35.32], [-0.3, 7.0, 34.06], [-2.06, 2.33, 34.06], [-3.52, 5.54, 34.06], [1.16, 3.78, 34.06], [-1.18, 4.66, 32.76], [3.5, 4.66, 32.76], [-0.3, 2.33, 31.48], [-2.05, 7.0, 31.47], [1.16, 5.54, 31.47], [-3.51, 3.79, 31.47], [3.5, 4.66, 30.19], [-1.17, 4.67, 30.19], [-0.31, 7.0, 28.89], [-2.04, 2.33, 28.89], [-3.51, 5.54, 28.89], [1.17, 3.79, 28.89], [-1.17, 4.71, 27.57], [3.5, 4.62, 27.56], [-0.36, 2.33, 26.5], [-2.06, 7.0, 26.24], [1.19, 5.51, 26.5], [-3.48, 3.82, 26.5]], "relaxed_positions_A": [[2.34, 2.34, 7.07], [0.0, 0.01, 7.05], [0.0, 0.01, 10.3], [2.34, 2.34, 10.31], [2.34, 2.34, 13.62], [0.0, 0.0, 13.62], [0.0, 0.0, 16.93], [-2.34, 7.01, 16.93], [-2.36, 7.0, 20.24], [-0.02, 0.0, 20.23], [4.61, 4.66, 23.48], [-2.33, 7.0, 23.46], [-2.33, 2.34, 7.07], [0.0, 4.68, 7.05], [0.0, 4.68, 10.3], [-2.34, 2.34, 10.31], [2.34, 7.01, 13.62], [0.0, 4.67, 13.62], [0.0, 4.67, 16.93], [-2.34, 2.34, 16.93], [2.32, 7.01, 20.17], [-0.01, 4.66, 20.23], [-0.06, 4.67, 23.47], [2.41, 7.0, 24.28], [-1.19, 4.67, 37.74], [3.49, 4.66, 37.74], [-0.42, 2.33, 36.61], [-1.96, 7.0, 36.61], [1.15, 5.43, 36.61], [-3.53, 3.89, 36.61], [3.48, 4.66, 35.3], [-1.19, 4.66, 35.3], [-0.31, 7.0, 34.04], [-2.07, 2.33, 34.04], [-3.53, 5.54, 34.04], [1.15, 3.78, 34.04], [-1.19, 4.66, 32.74], [3.49, 4.66, 32.74], [-0.31, 2.33, 31.46], [-2.06, 7.0, 31.46], [1.15, 5.54, 31.46], [-3.53, 3.79, 31.46], [3.49, 4.66, 30.18], [-1.18, 4.66, 30.18], [-0.32, 7.0, 28.88], [-2.04, 2.33, 28.86], [-3.51, 5.54, 28.89], [1.16, 3.79, 28.89], [-1.17, 4.7, 27.54], [3.51, 4.63, 27.54], [-0.32, 2.33, 26.45], [-2.04, 7.0, 26.22], [1.19, 5.54, 26.47], [-3.48, 3.78, 26.47]], "largest_force_eV_per_A": 0.03}, "notes_on_the_results": {"warnings": ["The Fermi level has reached r²SCAN's own conduction band, whose carriers hold it back, so the barriers are less sure. The edges are read just behind the relaxed atoms."]}, "run_times": ["structure search with the learned potential PET-MAD and D3 (54 atoms): 121 s on 16 vCPUs (AMD EPYC).", "r²SCAN+rVV10 potentials and edges of a bulk crystal in our DFT code (2 atoms): 7 s on 16 vCPUs (Intel Xeon).", "HSE06 band edges of a bulk crystal in our DFT code (2 atoms): 6 s on 16 vCPUs (AMD EPYC).", "r²SCAN+rVV10 relaxation of a slab in our DFT code, 7 runs (24 to 54 atoms): 61 to 607 s each on 16 vCPUs (AMD EPYC, Intel Xeon).", "r²SCAN+rVV10 single point of a slab in our DFT code, 7 runs (24 to 54 atoms): 43 to 171 s each on 16 vCPUs (AMD EPYC, Intel Xeon)."]}